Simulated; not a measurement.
{"film": "amorphous InGaZnO₄ (cooled at 3 K/ps)", "defect": "one added Cl", "series": "Added Cl atoms in amorphous InGaZnO₄ (cooled at 3 K/ps), from site to site", "method": "Plane-wave PAW DFT in our DFT code, at the one k-point (¼, ¼, ¼) and at the film's own fixed lattice. r²SCAN found the structures, with the middle of a smooth cutoff at 330 eV in the searches and then at 540 eV. HSE06, DD-PBE0 and HISS are single points at those structures, at 510 eV. DD-PBE0 has 1/ε∞ = 0.275 of exact exchange, by the film's calculated ε∞, and HISS is a double range-separated hybrid. An even number of electrons was relaxed without spin, and then tested for a lower magnetic state in r²SCAN, but not in the hybrids. \"HSE06, relaxed\" is no single point, but has each structure converged again in HSE06. At each charge DFT relaxed starting structures about the site. Where a first round of those gave a form of the wanted sort, with an even number of electrons, a learned potential proposed more. The lowest form of that sort was taken, which needn't be the lowest in the cell. Where hops were searched, it then settled, step by step, into any lower minimum that it reaches with its charge kept, either over less than 0.2 eV or, if that minimum is no hop away, by a way no higher than its lowest hop. The film wasn't annealed about it. Only the ion Cl⁻ was searched, between the film's atoms or in the place of an O that it pushes out. The first starts lay within about 3.5 Å of the chosen O, and were followed wherever they relaxed to. A hop moves the defect by over 1.5 Å, or changes which anions are bonded to each other. It keeps its charge all the way, and in r²SCAN has a barrier back of at least 0.15 eV. Ways on which the charge leaves for a band weren't aimed at, and don't count. A move of under 2.5 Å counts only if the ion both loses a metal and gains one. Changing places with an O was hardly searched. A hop may only cross the void that it's in, and leaving that can take several times as much, so the lowest doesn't show how mobile it is. A hop's barrier is r²SCAN's highest saddle over the start, with no zero-point energy or correction for images. Where it has several, those within 0.1 eV of that one were tested too, and some lower ones, as where its prefactor is large. Its rate adds the waiting time over any of them that lengthens the wait by a quarter or more in some method. An untested one may still be the slowest. A rate is along that one way, and counts no time in any minimum but the start. A hop's end may fall further. A single hop may be undone, so these aren't the activation energies of diffusion. Climbing-image nudged elastic bands (NEBs) ran towards the likeliest neighbouring minima. A saddle was sought at each hump, and any that converged was relaxed down both sides, until saddles, or NEBs with no hump, joined the two ends, or a few rounds had run. The lowest hops found are given, with each sort of end in turn. Rates are from harmonic transition-state theory with quantum modes and no thermal expansion, times Skodje and Truhlar's tunnelling factor for a parabolic barrier. A prefactor is one saddle's rate divided by exp(−barrier/kT), so it includes the zero-point energy, which the barrier leaves out. Every method's rate has r²SCAN's prefactor, in which any other mode within 15 cm⁻¹ of zero counts as 15. The modes are the whole cell's, at the lower cutoff. Structures and charges are r²SCAN's. A way that was still unjoined after a few rounds of NEBs was dropped, unless those put it under every joined hop, in which case more were run. In, Ga and Zn count as bonded to O, F or N within 2.65, 2.35 and 2.5 Å, and to Cl within 0.35 more. Two anions are bonded within 2.1 Å, or 2.3 with Cl. A metal's count of O leaves out an added O₂. Its bond to O is broken or made if it passes that length by 0.15 Å on both sides.", "film's_making": "The film is modelled by 8 cubic, periodic and stoichiometric cells of 168 atoms, with no surface and no hydrogen of their own. A learned potential cooled each from a melt, at 3 K/ps from 1,900 to 700 K, at no pressure. r²SCAN relaxed the cells to zero pressure, though a cube keeps a shear stress of about 1 GPa, and aged them: it put a vacancy (neutral, and +2) or a proton at each O, or a hydride beside each metal atom, relaxed, undid that and relaxed again, and kept any form that was over 0.04 eV lower with no O–O or metal–metal bond. A wider search can still find lower ones. A sputtered or ALD film isn't made so, and its structure may differ.", "known_errors": "At 14 sites of seven such defects in two compositions, r²SCAN's search was repeated with about twice the starts and paths. Two, of F and Cl in an O's place, found lower starts and hadn't ended. Of the others' 14 lowest barriers, eight stayed within 0.05 eV, and six fell, by 3 to 23%, so a lower hop is often missed. Converged again in cells four times as large, in r²SCAN at the lower cutoff, 13 barriers moved by 0.06 eV (root mean square; 4% of their mean), and one of them by about 20%. Another, which moves 26 atoms, didn't converge there. At the same structures, 94 r²SCAN barriers, none of them O₂'s, differed in VASP by 0.05 eV (root mean square; 4% of their mean), and the oxide ion's by 9%. Against the RPA at the same structures, 131 barriers of F, Cl, N₂ and the oxide ion differed by 8% in r²SCAN, 4% in HSE06, 5% in DD-PBE0 and 14% in HISS (root mean squares, over their mean of 1.3 eV). These defects' prefactors weren't tested, and nor was the harmonic approximation.", "lab_check": "We know of no measured barrier or rate that is surely this defect's, so these values are unchecked.", "cell": {"atoms": "In24 Ga24 Zn24 O96", "side_Å": 12.88, "film's_density_g/cm³": 5.88}, "site": "cell 5, site 91, an O that was chosen at random, apart from its cell's others", "charges": [{"charge": "−1", "start": {"it_is": "a chloride ion", "its_anions": [{"atom": "Cl", "its_metals_(and_how_many_O_each_has)": "Zn at 2.31 Å (4 O), Zn at 2.46 Å (5 O)", "Bader_charge_e": -0.67}]}, "search": "21 relaxations at neighbouring places, 40 NEBs and 21 saddles, some of which may be the same", "hops": [{"hop": "Cl moves to another place", "its_move_Å": 2.45, "its_metals": {"kept": "none", "lost": "Zn2", "gained": "InGa"}, "saddles_on_the_way": 3, "film's_change": {"furthest_move": "Cl by 2.45 Å", "move_over_0.5_Å": "1 Cl, 5 O, 2 Zn and 1 In", "bonds_broken": "2 In–O, 3 Ga–O and 3 Zn–O", "bonds_made": "1 In–O, 1 Ga–O and 3 Zn–O"}, "saddle": {"its_unstable_mode_moves_most": "Cl", "its_anions": [{"atom": "Cl", "its_metals_(and_how_many_O_each_has)": "Ga at 2.50 Å (4 O), In at 2.67 Å (5 O), Zn at 2.78 Å (4 O), Zn at 2.82 Å (5 O)", "Bader_charge_e": -0.68}], "atoms_within_3.5_Å_of_the_moving_Cl_xyz": "Cl 0.00 0.00 0.00; Ga 0.43 0.40 2.43; In 0.83 -2.30 -1.07; O -0.06 2.41 -1.21; Zn -0.75 2.61 0.63; Zn -1.90 -1.63 1.29; O -1.20 -2.55 -0.36; O -0.29 -1.31 2.52; O 0.97 -0.90 -2.62; O 1.90 1.43 1.79; O -0.89 1.69 2.46; O 3.17 -0.88 -0.50; Zn -0.63 -0.06 -3.39; Zn 1.27 -2.42 2.11", "imaginary_wavenumber_cm⁻¹": 55}, "end": {"it_is": "a chloride ion", "its_anions": [{"atom": "Cl", "its_metals_(and_how_many_O_each_has)": "Ga at 2.42 Å (4 O), In at 2.54 Å (5 O)", "Bader_charge_e": -0.66}]}, "end_over_the_start_eV": {"r²SCAN": 1.33, "HSE06": 1.15, "DD-PBE0": 1.11, "HISS": 0.95, "HSE06, relaxed": 1.15}, "barrier_eV": {"r²SCAN": 1.61, "HSE06": 1.52, "DD-PBE0": 1.5, "HISS": 1.46, "HSE06, relaxed": 1.52}, "barrier's_range_across_methods": {"eV": 0.15, "percent_of_their_mean": 10}, "zero-point_change_eV": 0.06, "other_saddles_that_slow_it": [{"over_r²SCAN's_highest_eV": {"r²SCAN": -0.01, "HSE06": -0.05, "DD-PBE0": -0.07, "HISS": -0.11}, "imaginary_wavenumber_cm⁻¹": 108, "zero-point_change_eV": 0.08, "prefactor_THz": {"100 °C": 0.029, "250 °C": 0.043, "400 °C": 0.05}}], "rates": {"100 °C": {"prefactor_THz": 0.13, "log10_of_the_rate_per_second": {"r²SCAN": -11.3, "HSE06": -9.7, "DD-PBE0": -9.4, "HISS": -8.7, "HSE06, relaxed": -9.7}, "range_in_decades": 2.7}, "250 °C": {"prefactor_THz": 0.18, "log10_of_the_rate_per_second": {"r²SCAN": -5.0, "HSE06": -3.7, "DD-PBE0": -3.5, "HISS": -3.0, "HSE06, relaxed": -3.8}, "range_in_decades": 2.0}, "400 °C": {"prefactor_THz": 0.2, "log10_of_the_rate_per_second": {"r²SCAN": -1.4, "HSE06": -0.5, "DD-PBE0": -0.3, "HISS": 0.2, "HSE06, relaxed": -0.5}, "range_in_decades": 1.6}}, "notes": ["Its rates count the other saddle given too, while the barrier and the prefactor beside them are those of r²SCAN's highest alone. A height over it is from single points at both saddles, as the search left them, with spin tested only at a narrow gap. Relaxed HSE06 takes HSE06's."]}, {"hop": "Cl moves to another place", "its_move_Å": 4.62, "its_metals": {"kept": "Zn", "lost": "Zn", "gained": "In2"}, "saddles_on_the_way": 5, "film's_change": {"furthest_move": "Cl by 4.62 Å", "move_over_0.5_Å": "1 Cl, 6 O, 5 In, 2 Zn and 1 Ga", "bonds_broken": "6 In–O, 2 Ga–O and 5 Zn–O", "bonds_made": "5 In–O, 2 Ga–O and 3 Zn–O"}, "saddle": {"its_unstable_mode_moves_most": "O", "its_anions": [{"atom": "Cl", "its_metals_(and_how_many_O_each_has)": "Zn at 2.42 Å (4 O), In at 2.55 Å (5 O), Zn at 2.57 Å (4 O), In at 2.63 Å (4 O)", "Bader_charge_e": -0.63}], "moving_O's_metals": "Ga at 1.86 Å (4 O), Zn at 1.92 Å (4 O), Zn at 1.93 Å (4 O)", "atoms_within_3.5_Å_of_the_moving_O_xyz": "O 0.00 0.00 0.00; Ga 1.34 0.49 1.20; Zn -0.43 -1.79 -0.52; Zn 0.28 1.44 -1.26; O 1.48 2.20 0.26; O -1.61 -1.57 1.77; O 2.18 -1.11 1.63; O -0.77 -1.43 -2.52; In -2.59 0.17 1.51; Cl -1.24 2.43 1.31; O 0.91 1.29 2.81; O 1.05 -3.04 -0.45; O -1.42 2.41 -1.77; O -3.33 0.51 -0.45; O 1.57 1.51 -2.68", "imaginary_wavenumber_cm⁻¹": 44}, "end": {"it_is": "a chloride ion", "its_anions": [{"atom": "Cl", "its_metals_(and_how_many_O_each_has)": "In at 2.46 Å (4 O), In at 2.54 Å (5 O), Zn at 2.61 Å (4 O)", "Bader_charge_e": -0.62}]}, "end_over_the_start_eV": {"r²SCAN": 1.52, "HSE06": 1.39, "DD-PBE0": 1.37, "HISS": 1.25, "HSE06, relaxed": 1.39}, "barrier_eV": {"r²SCAN": 2.29, "HSE06": 2.16, "DD-PBE0": 2.11, "HISS": 1.97, "HSE06, relaxed": 2.16}, "barrier's_range_across_methods": {"eV": 0.32, "percent_of_their_mean": 15}, "zero-point_change_eV": 0.1, "rates": {"100 °C": {"prefactor_THz": 0.059, "log10_of_the_rate_per_second": {"r²SCAN": -20.1, "HSE06": -18.4, "DD-PBE0": -17.8, "HISS": -15.9, "HSE06, relaxed": -18.4}, "range_in_decades": 4.3}, "250 °C": {"prefactor_THz": 0.094, "log10_of_the_rate_per_second": {"r²SCAN": -11.1, "HSE06": -9.8, "DD-PBE0": -9.4, "HISS": -8.0, "HSE06, relaxed": -9.8}, "range_in_decades": 3.0}, "400 °C": {"prefactor_THz": 0.12, "log10_of_the_rate_per_second": {"r²SCAN": -6.1, "HSE06": -5.1, "DD-PBE0": -4.8, "HISS": -3.7, "HSE06, relaxed": -5.1}, "range_in_decades": 2.4}}, "notes": ["Much of the cell rearranges on the way, so its barrier and prefactor may depend strongly on the cell's size."]}], "barriers_of_the_other_hops_that_were_found,_in_r²SCAN_at_the_lower_cutoff_eV": [2.97, 3.26]}], "note_on_the_runs": "A run of rough relaxations has up to four, with the time of all and the steps of the longest.", "run_times": ["rough r²SCAN relaxations of a search, in our DFT code, 6 runs (169 atoms): 121 to 2,250 s each on 4 vCPUs (AMD EPYC, Intel Xeon).", "rough r²SCAN bands, with their saddles and descents, in our DFT code, 40 runs (169 atoms): 424 to 4,114 s each on 4 vCPUs (AMD EPYC, Intel Xeon).", "r²SCAN saddle search and single point, in our DFT code, 2 runs (169 atoms): 234 to 242 s each on 8 vCPUs (AMD EPYC).", "single points in HSE06, DD-PBE0, HISS, with the search for lower states, in our DFT code, 4 runs (169 atoms): 708 to 1,494 s each on 16 vCPUs (AMD EPYC, Intel Xeon).", "HSE06 saddle search and single point, in our DFT code, 2 runs (169 atoms): 682 to 852 s each on 16 vCPUs (AMD EPYC, Intel Xeon).", "r²SCAN relaxation and single point, in our DFT code, 2 runs (169 atoms): 191 to 546 s each on 8 vCPUs (AMD EPYC, Intel Xeon).", "HSE06 relaxation and single point, in our DFT code, 2 runs (169 atoms): 398 to 644 s each on 16 vCPUs (AMD EPYC, Intel Xeon).", "the whole cell's rough r²SCAN force constants, by finite differences, in our DFT code, 2 runs (169 atoms): 12,020 to 13,576 s each on 4 vCPUs (AMD EPYC).", "the whole cell's rough r²SCAN force constants, by finite differences, in our DFT code, 2 runs (169 atoms): 188 to 189 s each on one H100.", "single points in r²SCAN, HSE06, DD-PBE0, HISS, with the search for lower states, in our DFT code, 2 runs (169 atoms): 45 to 49 s each on one H100."]}